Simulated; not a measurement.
{"subject": "Diffusion of the Co interstitial along the Σ5 (310)[001] symmetric tilt boundary of CoSi2 (fluorite)", "series": ["Interstitials diffusing along the Σ5 (310)[001] symmetric tilt boundary of CoSi2 (fluorite), in which the moving element changes", "Diffusion of the Co interstitial along grain boundaries of CoSi2 (fluorite), in which the boundary changes"], "method": "Plane-wave PAW r²SCAN, at a cutoff of 510 eV, with no spin–orbit coupling, zero-point energy, tunnelling or entropy. The periodic cell has 174 sites and one defect, 8.4 Å from its images. Its size is fixed, as are the atoms at its second boundary, 12.4 Å away. The perfect crystal's cell has 96 sites, and meshes that are about as dense. A learned potential proposed the defect's forms and the hops between them, some of several atoms at once, within about 4.5 Å of the boundary. An optimiser of ours then relaxed on r²SCAN's forces the forms that might be lowest, and the forms and saddles of the lowest routes, aiming at 0.03 eV/Å, on 4 k-points and with a Gaussian smearing of 0.25 eV. Those runs had no spin. Hops in which atoms pass from site to site in a ring round the cell, or that take an antisite about half its width from the rest of the defect, were left out. Each relaxed hop was traced from end to end, in steps that move no atom by more than about 1 Å, so a short one may have no points but its ends and its top. No frequencies were calculated. Each energy is a single point on 26 k-points, with a search for lower electronic states, extrapolated from a smearing of 0.15 eV. There the program solves a few k-points and interpolates to the rest, and the search's trials take a coarser mesh. The other methods are such single points on r²SCAN's deciding structures, on 26 k-points, scaled to their own volume of CoSi2: PBEsol (390 eV, lengths × 0.9993) and RPBE (390 eV, lengths × 1.0144). Lengths, charges and moments are r²SCAN's. A route is a chain of hops that carries the defect on without end, at least partly along the named direction, and its migration barrier is its highest point over that defect's lowest form. Forms with Co on the other element's site, beside an extra atom of that, were sought too, and a barrier counts from one if it's lowest. Hops to them weren't sought systematically, though any that turned up count, and that atom wasn't followed away. The clean boundary has the crystal's composition, and a strongly bound defect may mean that a real one doesn't. Each migration barrier counts from the lowest state in its own cell, so where the boundary binds the mover it can have a higher one than the crystal and still carry more.", "known_errors": "In random cases without a gap, a second search, twice as hard and on another potential, changed the easiest direction's value by 0.03 eV on average (2% of the mean value), and by over 0.1 eV in 4 of 32, and the other direction's by 0.02 eV on average (1% of the mean value), and by over 0.1 eV in 3 of 32. In tests, mostly of metals' grain boundaries, a new search in a cell of about twice the area changed the easiest direction's value by 0.15 eV on average (8% of the mean value), and by over 0.1 eV in 7 of 12, and the other direction's by 0.13 eV on average (6% of the mean value), and by over 0.1 eV in 3 of 11. One ordered boundary or interface at 0 K isn't a real one, which is more disordered and has many routes. ", "lab_check": "Too few measurements could be compared to pass or fail our migration barriers in conducting compounds. The mean error of r²SCAN was 1.56 eV for 3 loosely measured activation energies of guests in films of TiN (205% of their size, with all of ours too high). Such measurements disagree widely, and a film may have open gaps between its grains.", "clean_boundary": {"method": "r²SCAN", "crystal": "fluorite", "sigma": 5, "disorientation_deg": 36.87, "energy_J_m2": 1.29, "excess_volume_A": 0.22, "roomiest_hole_radius_A": 2.49, "roomiest_hole_radius_in_the_bulk_A": 2.3, "repeat_in_coincidence_cells": 2, "found_by": "A search of 6,984 trials on interatomic potentials, ranked by the learned PET-MAD, varied the grains' slide, the boundary's number of atoms and its repeat, at the crystal's composition. r²SCAN relaxed the lowest candidates, and this is the lowest of those that ended soundly, or the simplest that ties with it. Another form lies within 3% of its energy."}, "in_the_perfect_crystal": [{"defect": "the Co interstitial", "searched": {"PET-OMAT": {"starts": 148, "forms": 12, "paths": 334}, "r²SCAN": {"forms": 8, "paths": 1}}, "forms": [{"form": "A", "atoms_between_sites": ["Co"], "Co_atom_farthest_off_a_site": {"neighbours_A": {"Si": [2.41, 2.41, 2.41, 2.41, 2.41, 2.41, 2.41, 2.42], "Co": [2.58, 2.58, 2.58, 2.58, 2.58, 2.58]}, "next_atom_beyond_those_A": 4.4, "Voronoi_volume_A3": 10.1, "from_the_nearest_Co_site_A": 2.66, "Bader_charge_e": -0.16}, "host_atoms_well_off_their_sites": 1, "over_the_lowest_form_eV": {"r²SCAN": 0.0}}, {"form": "B", "atoms_between_sites": ["Co", "Co"], "Co_atom_farthest_off_a_site": {"neighbours_A": {"Si": [2.4, 2.4, 2.41, 2.42, 2.42, 2.43, 2.44, 2.49], "Co": [2.55, 2.57, 2.57, 2.58, 2.59, 2.59]}, "next_atom_beyond_those_A": 4.31, "Voronoi_volume_A3": 10.2, "from_the_nearest_Co_site_A": 2.64, "Bader_charge_e": -0.15}, "host_atoms_well_off_their_sites": 2, "over_the_lowest_form_eV": {"r²SCAN": 1.27}}, {"form": "C", "atoms_between_sites": ["Co", "Co"], "Co_atom_farthest_off_a_site": {"neighbours_A": {"Si": [2.33, 2.34, 2.35, 2.36, 2.44, 2.44, 2.45, 2.45], "Co": [2.57, 2.58, 2.59, 2.61, 2.63]}, "next_atom_beyond_those_A": 3.69, "Voronoi_volume_A3": 10.4, "from_the_nearest_Co_site_A": 2.6, "Bader_charge_e": -0.3}, "host_atoms_well_off_their_sites": 2, "over_the_lowest_form_eV": {"r²SCAN": 1.5}}, {"form": "D", "atoms_between_sites": ["Co", "Co"], "Co_atom_farthest_off_a_site": {"neighbours_A": {"Si": [2.39, 2.39, 2.4, 2.4, 2.41, 2.41, 2.41, 2.41], "Co": [2.58, 2.58, 2.6, 2.6, 2.61, 2.61]}, "next_atom_beyond_those_A": 3.88, "Voronoi_volume_A3": 10.1, "from_the_nearest_Co_site_A": 2.65, "Bader_charge_e": -0.2}, "host_atoms_well_off_their_sites": 2, "over_the_lowest_form_eV": {"r²SCAN": 1.66}}, {"form": "E", "atoms_between_sites": ["Co", "Co"], "Co_atom_farthest_off_a_site": {"neighbours_A": {"Si": [2.27, 2.27, 2.27, 2.27, 2.57, 2.57, 2.57, 2.57], "Co": [2.6, 2.6, 2.6, 2.6, 2.9]}, "next_atom_beyond_those_A": 4.25, "Voronoi_volume_A3": 10.9, "from_the_nearest_Co_site_A": 2.39, "Bader_charge_e": -0.37}, "host_atoms_well_off_their_sites": 2, "over_the_lowest_form_eV": {"r²SCAN": 1.71}}, {"form": "F", "atoms_between_sites": ["Co", "Co"], "Co_atom_farthest_off_a_site": {"neighbours_A": {"Si": [2.4, 2.4, 2.4, 2.4, 2.41, 2.41, 2.41, 2.41], "Co": [2.58, 2.59, 2.6, 2.6, 2.6, 2.6]}, "next_atom_beyond_those_A": 4.39, "Voronoi_volume_A3": 10.1, "from_the_nearest_Co_site_A": 2.66, "Bader_charge_e": -0.18}, "host_atoms_well_off_their_sites": 2, "over_the_lowest_form_eV": {"r²SCAN": 1.82}}, {"form": "G", "atoms_between_sites": ["Co", "Co", "Co"], "Co_atom_farthest_off_a_site": {"neighbours_A": {"Si": [2.31, 2.32, 2.35, 2.35, 2.39, 2.39, 2.4, 2.4], "Co": [2.58, 2.58, 2.59, 2.59]}, "next_atom_beyond_those_A": 3.7, "Voronoi_volume_A3": 10.2, "from_the_nearest_Co_site_A": 2.65, "Bader_charge_e": -0.4}, "host_atoms_well_off_their_sites": 3, "over_the_lowest_form_eV": {"r²SCAN": 2.73}}, {"form": "H", "atoms_between_sites": ["Co", "Co", "Co"], "Co_atom_farthest_off_a_site": {"neighbours_A": {"Si": [2.34, 2.36, 2.38, 2.42, 2.43, 2.43, 2.44, 2.46], "Co": [2.54, 2.56, 2.56, 2.58, 2.72]}, "next_atom_beyond_those_A": 4.25, "Voronoi_volume_A3": 10.4, "from_the_nearest_Co_site_A": 2.59, "Bader_charge_e": -0.25}, "host_atoms_well_off_their_sites": 3, "over_the_lowest_form_eV": {"r²SCAN": 2.85}}], "main_hops": [{"hop": 1, "between_forms": ["A", "E"], "atoms_that_move_A": [["Co", 2.47]], "Co_at_the_top": {"neighbours_A": {"Si": [2.17, 2.17, 2.17, 2.17]}, "next_atom_beyond_those_A": 2.92, "Voronoi_volume_A3": 13.6, "Bader_charge_e": -0.78}, "top_over_its_two_ends_eV": {"r²SCAN": [2.7, 0.99]}, "top_over_the_lowest_form_eV": {"r²SCAN": 2.7}}], "lowest_route_in_any_direction": {"hops_in_a_repeat": 2, "repeat_A": 5.32, "highest_hop": 1, "migration_barrier_eV": {"r²SCAN": 2.7, "PBEsol": 2.58, "RPBE": 2.33}}}], "at_the_boundary": [{"defect": "the Co interstitial", "searched": {"PET-OMAT": {"starts": 396, "forms": 79, "paths": 948}, "r²SCAN": {"forms": 14, "paths": 6, "further_tops_looked_at": 18}}, "forms": [{"form": "A", "atoms_between_sites": ["Co", "Si"], "Co_atom_farthest_off_a_site": {"height_A": 0.36, "neighbours_A": {"Si": [2.2, 2.21, 2.21, 2.28, 2.3, 2.52], "Co": [2.48, 2.59]}, "next_atom_beyond_those_A": 3.5, "Voronoi_volume_A3": 11.5, "from_the_nearest_Co_site_A": 2.19, "Bader_charge_e": -0.87}, "host_atoms_well_off_their_sites": 2, "over_the_lowest_form_eV": {"r²SCAN": 0.0}}, {"form": "B", "atoms_between_sites": ["Co"], "Co_atom_farthest_off_a_site": {"height_A": 2.04, "neighbours_A": {"Si": [2.33, 2.34, 2.38, 2.39, 2.43, 2.48, 2.48], "Co": [2.49, 2.57, 2.57, 2.58, 2.6, 2.6]}, "next_atom_beyond_those_A": 3.89, "Voronoi_volume_A3": 10.4, "from_the_nearest_Co_site_A": 2.38, "Bader_charge_e": -0.2, "moment_muB": 0.45}, "host_atoms_well_off_their_sites": 1, "over_the_lowest_form_eV": {"r²SCAN": 0.08}}, {"form": "C", "atoms_between_sites": ["Co"], "Co_atom_farthest_off_a_site": {"height_A": 1.01, "neighbours_A": {"Si": [2.18, 2.19, 2.19, 2.19, 2.25]}, "next_atom_beyond_those_A": 2.67, "Voronoi_volume_A3": 11.3, "from_the_nearest_Co_site_A": 2.67, "Bader_charge_e": -0.93}, "host_atoms_well_off_their_sites": 1, "over_the_lowest_form_eV": {"r²SCAN": 0.17}}, {"form": "D", "atoms_between_sites": ["Co"], "Co_atom_farthest_off_a_site": {"height_A": 1.08, "neighbours_A": {"Si": [2.18, 2.18, 2.19, 2.21, 2.27]}, "next_atom_beyond_those_A": 2.66, "Voronoi_volume_A3": 11.1, "from_the_nearest_Co_site_A": 2.64, "Bader_charge_e": -0.87}, "host_atoms_well_off_their_sites": 1, "over_the_lowest_form_eV": {"r²SCAN": 0.19}}, {"form": "E", "atoms_between_sites": ["Co"], "Co_atom_farthest_off_a_site": {"height_A": 3.7, "neighbours_A": {"Si": [2.36, 2.36, 2.4, 2.42, 2.43, 2.44, 2.5, 2.58], "Co": [2.53, 2.57, 2.57, 2.6, 2.6, 2.65]}, "next_atom_beyond_those_A": 4.11, "Voronoi_volume_A3": 10.3, "from_the_nearest_Co_site_A": 2.59, "Bader_charge_e": -0.16}, "host_atoms_well_off_their_sites": 1, "over_the_lowest_form_eV": {"r²SCAN": 0.23}}, {"form": "F", "atoms_between_sites": ["Co"], "Co_atom_farthest_off_a_site": {"height_A": 1.43, "neighbours_A": {"Si": [2.13, 2.25, 2.27, 2.27, 2.27, 2.44, 2.61], "Co": [2.48, 2.48, 2.58, 2.61]}, "next_atom_beyond_those_A": 3.43, "Voronoi_volume_A3": 10.1, "from_the_nearest_Co_site_A": 2.44, "Bader_charge_e": -0.78}, "host_atoms_well_off_their_sites": 1, "over_the_lowest_form_eV": {"r²SCAN": 0.31}}, {"form": "G", "atoms_between_sites": ["Co"], "Co_atom_farthest_off_a_site": {"height_A": 2.1, "neighbours_A": {"Si": [2.34, 2.34, 2.35, 2.36, 2.4, 2.41, 2.41], "Co": [2.53, 2.56, 2.56, 2.57, 2.65, 2.74]}, "next_atom_beyond_those_A": 3.88, "Voronoi_volume_A3": 10.3, "from_the_nearest_Co_site_A": 2.44, "Bader_charge_e": -0.25, "moment_muB": 0.71}, "host_atoms_well_off_their_sites": 1, "over_the_lowest_form_eV": {"r²SCAN": 0.31}}, {"form": "H", "atoms_between_sites": ["Co"], "Co_atom_farthest_off_a_site": {"height_A": 3.66, "neighbours_A": {"Si": [2.3, 2.33, 2.4, 2.41, 2.47, 2.51, 2.51, 2.52], "Co": [2.53, 2.57, 2.57, 2.59, 2.62, 2.66]}, "next_atom_beyond_those_A": 4.26, "Voronoi_volume_A3": 10.3, "from_the_nearest_Co_site_A": 2.58, "Bader_charge_e": -0.18}, "host_atoms_well_off_their_sites": 1, "over_the_lowest_form_eV": {"r²SCAN": 0.32}}, {"form": "I", "atoms_between_sites": ["Co", "Co", "Co", "Si"], "Co_atom_farthest_off_a_site": {"height_A": 0.39, "neighbours_A": {"Si": [2.21, 2.21, 2.21, 2.22, 2.29, 2.55], "Co": [2.59, 2.62]}, "next_atom_beyond_those_A": 3.45, "Voronoi_volume_A3": 11.9, "from_the_nearest_Co_site_A": 1.74, "Bader_charge_e": -0.91}, "host_atoms_well_off_their_sites": 2, "over_the_lowest_form_eV": {"r²SCAN": 0.64}}, {"form": "J", "atoms_between_sites": ["Co"], "Co_atom_farthest_off_a_site": {"height_A": 0.06, "neighbours_A": {"Si": [2.37, 2.39, 2.43, 2.46, 2.54, 2.57, 2.74, 2.78], "Co": [2.59, 2.66, 2.71, 2.82]}, "next_atom_beyond_those_A": 2.98, "Voronoi_volume_A3": 12.1, "from_the_nearest_Co_site_A": 2.62, "Bader_charge_e": 0.07, "moment_muB": 0.98}, "host_atoms_well_off_their_sites": 1, "over_the_lowest_form_eV": {"r²SCAN": 0.97}}, {"form": "K", "atoms_between_sites": ["Co", "Co"], "Co_atom_farthest_off_a_site": {"height_A": 2.02, "neighbours_A": {"Si": [2.19, 2.22, 2.24, 2.33, 2.53, 2.69, 2.8], "Co": [2.59, 2.63, 2.65, 2.65, 2.83]}, "next_atom_beyond_those_A": 3.46, "Voronoi_volume_A3": 11.4, "from_the_nearest_Co_site_A": 2.22, "Bader_charge_e": -0.46, "moment_muB": 0.38}, "host_atoms_well_off_their_sites": 2, "over_the_lowest_form_eV": {"r²SCAN": 1.43}}], "main_hops": [{"hop": 1, "between_forms": ["F", "I"], "atoms_that_move_A": [["Co", 1.84], ["Co", 1.79], ["Si", 1.07], ["Co", 0.9]], "Co_at_the_top": {"height_A": 0.97, "neighbours_A": {"Si": [2.14, 2.18, 2.2, 2.24, 2.36], "Co": [2.55]}, "next_atom_beyond_those_A": 2.75, "Voronoi_volume_A3": 11.4, "Bader_charge_e": -0.81}, "top_over_its_two_ends_eV": {"r²SCAN": [1.5, 1.18]}, "top_over_the_lowest_form_eV": {"r²SCAN": 1.82}}, {"hop": 2, "between_forms": ["G", "J"], "atoms_that_move_A": [["Co", 3.74]], "Co_at_the_top": {"height_A": 0.02, "neighbours_A": {"Si": [2.12, 2.12, 2.13, 2.13, 2.27]}, "next_atom_beyond_those_A": 2.69, "Voronoi_volume_A3": 12.6, "Bader_charge_e": -1.33, "moment_muB": 0.36}, "top": "A saddle that converged only to 0.22 eV/Å.", "top_over_its_two_ends_eV": {"r²SCAN": [1.63, 0.98]}, "top_over_the_lowest_form_eV": {"r²SCAN": 1.95}}, {"hop": 3, "between_forms": ["D", "J"], "atoms_that_move_A": [["Co", 2.67], ["Co", 2.56]], "Co_at_the_top": {"height_A": 0.04, "neighbours_A": {"Si": [2.17, 2.21, 2.26, 2.36, 2.39], "Co": [2.48]}, "next_atom_beyond_those_A": 2.78, "Voronoi_volume_A3": 12.9, "Bader_charge_e": -0.57, "moment_muB": -0.22}, "top_over_its_two_ends_eV": {"r²SCAN": [1.86, 1.09]}, "top_over_the_lowest_form_eV": {"r²SCAN": 2.06}}, {"hop": 4, "between_forms": ["K", "F"], "atoms_that_move_A": [["Co", 2.24]], "Co_at_the_top": {"height_A": 2.14, "neighbours_A": {"Si": [2.13, 2.15, 2.21, 2.37], "Co": [2.53]}, "next_atom_beyond_those_A": 2.79, "Voronoi_volume_A3": 13.4, "Bader_charge_e": -0.55, "moment_muB": 0.8}, "top_over_its_two_ends_eV": {"r²SCAN": [0.71, 1.82]}, "top_over_the_lowest_form_eV": {"r²SCAN": 2.14}}], "lowest_route_along_[001]": {"hops_in_a_repeat": 6, "repeat_A": {"[001]": 10.63, "[1-30]": 8.41}, "highest_hop": 4, "migration_barrier_eV": {"r²SCAN": 2.14, "PBEsol": 2.24, "RPBE": 2.04}}, "lowest_route_along_[1-30]": {"hops_in_a_repeat": 6, "repeat_A": {"[001]": 10.63, "[1-30]": 8.41}, "highest_hop": 4, "migration_barrier_eV": {"r²SCAN": 2.14, "PBEsol": 2.24, "RPBE": 2.04}}}], "result": {"in the perfect crystal": {"migration_barrier_eV": {"r²SCAN": 2.7, "PBEsol": 2.58, "RPBE": 2.33}}, "along [001]": {"migration_barrier_eV": {"r²SCAN": 2.14, "PBEsol": 2.24, "RPBE": 2.04}}, "along [1-30]": {"migration_barrier_eV": {"r²SCAN": 2.14, "PBEsol": 2.24, "RPBE": 2.04}}, "segregation_energy_eV_negative_if_bound": {"r²SCAN": -0.19, "PBEsol": -0.13, "RPBE": -0.27}, "easiest_top_over_the_lowest_state_in_the_perfect_crystal_eV": {"r²SCAN": 1.95, "PBEsol": 2.11, "RPBE": 1.77}, "easiest_direction_less_the_perfect_crystal_eV": {"r²SCAN": -0.56, "PBEsol": -0.35, "RPBE": -0.29}, "agreement": "The methods agree on the sign. In r²SCAN, PBEsol and RPBE the migration barrier is lower along the boundary. They span 0.27 eV, or 48% of the largest.", "with_the_segregation_energy_counted": {"about": "That difference plus the segregation energy is the change in the activation energy of the flux that this defect carries, while it's dilute and in equilibrium with the perfect crystal. A strongly bound one soon fills its sites, and then gains less. Another defect may carry more.", "easiest_direction_less_the_perfect_crystal_eV": {"r²SCAN": -0.75, "PBEsol": -0.48, "RPBE": -0.56}, "agreement": "The methods agree on the sign. In r²SCAN, PBEsol and RPBE that flux has a lower activation energy along the boundary. They span 0.27 eV, or 36% of the largest."}, "log10_rates": {"about": "The common logarithm of (kT/h) exp(−E/kT), per second, with that migration barrier as E. The prefactor is assumed, and entropies and correlation are left out, so it may be off by a few powers of ten. It's for a defect that is already there.", "at_100_C": {"easiest direction": {"r²SCAN": -16.0, "PBEsol": -17.4, "RPBE": -14.7, "spread": 2.7}, "perfect crystal": {"r²SCAN": -23.6, "PBEsol": -22.0, "RPBE": -18.6, "spread": 5.0}}, "at_400_C": {"easiest direction": {"r²SCAN": -2.9, "PBEsol": -3.6, "RPBE": -2.1, "spread": 1.5}, "perfect crystal": {"r²SCAN": -7.1, "PBEsol": -6.2, "RPBE": -4.3, "spread": 2.8}}}}, "structures": {"of": "the Co interstitial, at the boundary, relaxed in r²SCAN", "cell_A": [[10.6311, 0.0, 0.0], [0.0, 8.4046, 0.0], [0.0, 0.0, 24.8159]], "boundary_at_z_A": 12.41, "symbols": "Si Si Si Si Si Si Si Si Si Si Si Si Si Si Si Si Si Si Si Si Co Co Co Co Co Co Co Co Co Co Si Si Si Si Si Si Si Si Si Si Si Si Si Si Si Si Si Si Si Si Si Si Si Si Si Si Si Si Si Si Si Si Si Si Si Si Si Si Si Si Si Si Si Si Si Si Si Si Si Si Si Si Si Si Si Si Si Si Si Si Si Si Si Si Si Si Si Si Si Si Si Si Si Si Si Si Si Si Si Si Si Si Si Si Si Si Si Si Si Si Si Si Si Si Si Si Co Co Co Co Co Co Co Co Co Co Co Co Co Co Co Co Co Co Co Co Co Co Co Co Co Co Co Co Co Co Co Co Co Co Co Co Co Co Co Co Co Co Co Co Co Co Co Co Co", "lowest_form_A": [[3.66, 7.07, 0.01], [0.06, 6.96, 0.96], [9.3, 2.71, 1.14], [1.3, 2.67, 1.15], [3.94, 2.69, 1.15], [6.72, 2.5, 1.17], [1.42, 0.26, 1.95], [9.24, 0.24, 1.96], [4.04, 0.05, 1.97], [6.64, 0.03, 1.98], [1.36, 8.12, 22.98], [9.35, 8.11, 22.99], [9.25, 2.19, 23.51], [1.4, 2.17, 23.52], [6.73, 2.35, 23.58], [3.94, 2.54, 23.59], [6.38, 4.64, 24.62], [8.87, 5.31, 24.75], [1.8, 5.15, 24.79], [7.25, 7.15, 24.79], [2.72, 0.79, 0.03], [8.02, 0.85, 0.06], [5.47, 6.51, 1.22], [7.83, 4.4, 1.83], [2.63, 4.32, 1.97], [8.08, 4.06, 22.85], [5.45, 6.57, 23.54], [0.08, 6.29, 23.7], [10.61, 3.74, 24.37], [4.04, 4.79, 24.64], [9.25, 6.01, 2.76], [1.36, 6.0, 2.8], [3.97, 5.97, 2.87], [6.68, 6.02, 3.0], [9.23, 3.54, 3.6], [6.6, 3.5, 3.64], [1.33, 3.52, 3.65], [3.98, 3.48, 3.66], [1.32, 1.0, 4.48], [3.99, 0.99, 4.48], [6.61, 0.99, 4.5], [9.29, 1.02, 4.49], [1.31, 6.88, 5.31], [3.98, 6.88, 5.33], [9.3, 6.89, 5.34], [6.62, 6.89, 5.36], [1.34, 4.39, 6.1], [9.26, 4.39, 6.11], [3.96, 4.34, 6.2], [6.63, 4.36, 6.22], [9.27, 1.85, 6.96], [1.32, 1.84, 7.0], [3.95, 1.83, 7.06], [6.6, 1.86, 7.02], [1.32, 7.73, 7.79], [9.26, 7.77, 7.83], [3.98, 7.72, 7.88], [6.6, 7.71, 7.88], [9.36, 5.29, 8.65], [1.29, 5.26, 8.66], [6.7, 5.18, 8.71], [3.92, 5.2, 8.71], [9.25, 2.73, 9.3], [3.88, 2.72, 9.5], [1.27, 2.73, 9.44], [6.63, 2.78, 9.65], [3.98, 0.1, 10.35], [6.58, 0.16, 10.36], [9.28, 0.32, 10.36], [1.25, 0.4, 10.61], [1.39, 6.26, 11.12], [9.22, 6.3, 11.11], [3.9, 6.04, 11.17], [6.72, 5.92, 11.18], [4.17, 3.76, 12.22], [1.66, 3.29, 12.4], [8.76, 3.35, 12.46], [3.42, 1.17, 12.44], [6.94, 1.41, 12.45], [9.59, 1.08, 12.76], [1.34, 5.68, 13.58], [9.35, 5.74, 13.59], [6.7, 5.75, 13.58], [3.95, 5.86, 13.63], [9.18, 8.07, 14.54], [1.45, 8.14, 14.45], [6.58, 8.36, 14.41], [4.03, 8.33, 14.46], [1.41, 2.27, 15.02], [9.19, 2.35, 15.16], [6.64, 2.44, 15.33], [3.94, 2.38, 15.46], [1.41, 4.82, 16.01], [4.03, 4.9, 16.09], [9.3, 4.88, 16.1], [6.64, 4.92, 16.13], [9.31, 7.38, 16.98], [6.64, 7.39, 16.96], [4.03, 7.38, 16.96], [1.34, 7.37, 16.95], [9.3, 1.51, 17.74], [6.64, 1.52, 17.79], [1.34, 1.5, 17.75], [4.01, 1.51, 17.82], [9.34, 3.99, 18.5], [1.32, 4.0, 18.5], [6.66, 4.07, 18.66], [3.98, 4.06, 18.67], [1.35, 6.55, 19.44], [9.32, 6.57, 19.45], [6.67, 6.57, 19.5], [3.98, 6.56, 19.48], [9.31, 0.68, 20.25], [1.36, 0.65, 20.27], [6.65, 0.7, 20.3], [4.0, 0.7, 20.32], [1.28, 3.15, 21.08], [9.33, 3.16, 21.1], [3.92, 3.23, 21.12], [6.7, 3.23, 21.13], [1.31, 5.73, 21.85], [6.74, 5.7, 21.91], [9.35, 5.71, 21.91], [3.95, 5.65, 22.08], [6.66, 8.32, 22.76], [4.03, 8.32, 22.79], [5.31, 1.78, 2.71], [10.6, 1.86, 2.8], [2.65, 7.72, 3.63], [8.0, 7.74, 3.67], [10.59, 5.22, 4.42], [5.3, 5.16, 4.55], [7.93, 2.69, 5.3], [2.66, 2.66, 5.33], [10.62, 0.16, 6.16], [5.28, 0.16, 6.19], [2.65, 6.05, 7.01], [7.96, 6.06, 7.03], [-0.0, 3.58, 7.74], [5.29, 3.54, 7.92], [2.58, 0.96, 8.77], [7.9, 1.02, 8.71], [0.02, 7.08, 9.56], [5.32, 6.81, 9.64], [8.21, 4.38, 10.4], [2.51, 4.36, 10.44], [5.15, 1.89, 11.16], [10.4, 2.35, 11.16], [-0.03, 4.75, 11.96], [6.54, 3.7, 12.25], [8.0, 7.73, 12.46], [2.7, 7.44, 12.57], [5.15, 1.91, 13.66], [2.84, 4.0, 14.28], [7.98, 4.12, 14.42], [5.35, 6.61, 15.17], [0.03, 6.56, 15.25], [7.94, 0.66, 16.09], [2.68, 0.63, 16.16], [0.03, 3.11, 16.7], [5.32, 3.25, 17.02], [2.67, 5.7, 17.74], [7.98, 5.72, 17.8], [0.01, 8.25, 18.61], [5.33, 8.23, 18.64], [7.99, 2.37, 19.44], [2.64, 2.36, 19.45], [10.62, 4.84, 20.19], [5.31, 4.88, 20.36], [8.04, 7.46, 21.18], [2.67, 7.42, 21.19], [10.63, 1.37, 21.97], [5.32, 1.62, 22.04], [2.45, 4.04, 22.78], [1.23, 1.16, 12.77]], "top_of_the_easiest_route_A": [[3.66, 7.07, 0.01], [0.06, 6.96, 0.96], [9.3, 2.71, 1.14], [1.3, 2.67, 1.15], [3.94, 2.69, 1.15], [6.72, 2.5, 1.17], [1.42, 0.26, 1.95], [9.24, 0.24, 1.96], [4.04, 0.05, 1.97], [6.64, 0.03, 1.98], [1.36, 8.12, 22.98], [9.35, 8.11, 22.99], [9.25, 2.19, 23.51], [1.4, 2.17, 23.52], [6.73, 2.35, 23.58], [3.94, 2.54, 23.59], [6.38, 4.64, 24.62], [8.87, 5.31, 24.75], [1.8, 5.15, 24.79], [7.25, 7.15, 24.79], [2.72, 0.79, 0.03], [8.02, 0.85, 0.06], [5.47, 6.51, 1.22], [7.83, 4.4, 1.83], [2.63, 4.32, 1.97], [8.08, 4.06, 22.85], [5.45, 6.57, 23.54], [0.08, 6.29, 23.7], [10.61, 3.74, 24.37], [4.04, 4.79, 24.64], [9.25, 6.01, 2.76], [1.36, 5.99, 2.8], [3.98, 5.96, 2.86], [6.69, 6.01, 2.99], [9.23, 3.53, 3.6], [6.62, 3.48, 3.65], [1.33, 3.51, 3.65], [3.99, 3.47, 3.65], [1.31, 0.99, 4.46], [4.01, 0.97, 4.46], [6.63, 0.98, 4.51], [9.28, 1.03, 4.49], [1.28, 6.88, 5.25], [4.0, 6.87, 5.28], [9.29, 6.88, 5.34], [6.65, 6.87, 5.37], [1.3, 4.36, 6.07], [9.3, 4.37, 6.15], [3.98, 4.3, 6.12], [6.65, 4.35, 6.22], [9.29, 1.86, 7.04], [1.31, 1.81, 7.0], [3.95, 1.78, 6.96], [6.67, 1.82, 7.06], [1.31, 7.7, 7.69], [9.33, 7.75, 7.87], [3.97, 7.69, 7.82], [6.63, 7.69, 7.91], [9.39, 5.3, 8.67], [1.4, 5.25, 8.65], [6.76, 5.14, 8.69], [4.0, 5.28, 8.38], [9.34, 2.68, 9.52], [4.08, 2.33, 9.28], [1.22, 2.69, 9.42], [6.71, 2.73, 9.66], [4.0, -0.02, 10.3], [6.62, 0.01, 10.38], [9.36, 0.3, 10.56], [1.36, 0.23, 10.9], [1.4, 6.0, 11.14], [9.29, 6.28, 11.1], [4.0, 6.12, 11.42], [6.73, 5.9, 11.21], [4.13, 3.52, 12.5], [1.54, 3.3, 12.63], [8.78, 3.17, 12.29], [3.55, 0.92, 12.46], [7.0, 1.31, 12.41], [10.58, 1.41, 13.43], [1.25, 5.69, 13.63], [9.25, 5.83, 13.59], [6.65, 5.69, 13.58], [3.92, 5.83, 13.74], [9.18, 8.17, 14.4], [1.38, 8.15, 14.44], [6.61, 8.31, 14.41], [4.02, 8.29, 14.54], [1.37, 2.38, 15.24], [9.26, 2.39, 15.26], [6.66, 2.42, 15.3], [3.96, 2.39, 15.4], [1.35, 4.89, 16.11], [4.01, 4.9, 16.15], [9.28, 4.87, 16.09], [6.67, 4.89, 16.1], [9.29, 7.41, 16.96], [6.64, 7.41, 16.96], [4.01, 7.41, 16.98], [1.32, 7.39, 16.96], [9.3, 1.53, 17.76], [6.65, 1.52, 17.78], [1.32, 1.52, 17.79], [4.0, 1.52, 17.8], [9.3, 4.03, 18.57], [1.34, 4.04, 18.58], [6.65, 4.07, 18.64], [3.99, 4.06, 18.65], [1.34, 6.57, 19.46], [9.3, 6.57, 19.45], [6.66, 6.58, 19.49], [3.99, 6.57, 19.5], [9.3, 0.69, 20.26], [1.36, 0.66, 20.27], [6.64, 0.71, 20.31], [4.01, 0.71, 20.33], [1.28, 3.15, 21.08], [9.33, 3.17, 21.1], [3.92, 3.24, 21.12], [6.69, 3.24, 21.13], [1.32, 5.74, 21.86], [6.73, 5.7, 21.91], [9.33, 5.72, 21.93], [3.96, 5.66, 22.07], [6.66, 8.32, 22.76], [4.03, 8.32, 22.8], [5.32, 1.78, 2.72], [10.6, 1.86, 2.79], [2.66, 7.72, 3.61], [8.0, 7.74, 3.66], [10.58, 5.2, 4.41], [5.32, 5.15, 4.54], [7.95, 2.69, 5.34], [2.65, 2.63, 5.33], [10.6, 0.17, 6.13], [5.31, 0.14, 6.21], [2.62, 6.04, 6.9], [8.0, 6.06, 7.04], [0.04, 3.59, 7.84], [5.31, 3.51, 7.93], [2.51, 0.82, 8.83], [7.98, 0.96, 8.8], [0.2, 7.08, 9.57], [5.28, 6.65, 9.65], [8.18, 4.41, 10.37], [2.64, 2.24, 11.0], [5.17, 1.73, 11.12], [10.66, 2.11, 11.36], [-0.16, 4.69, 12.1], [6.54, 3.59, 12.22], [7.93, 7.64, 12.41], [2.56, 7.38, 12.6], [5.22, 1.74, 13.66], [2.72, 4.05, 14.38], [8.02, 4.05, 14.34], [5.36, 6.58, 15.23], [-0.03, 6.57, 15.28], [7.97, 0.68, 16.09], [2.64, 0.66, 16.13], [0.02, 3.19, 16.88], [5.34, 3.23, 16.98], [2.67, 5.74, 17.78], [7.97, 5.73, 17.78], [-0.0, 8.26, 18.62], [5.32, 8.25, 18.65], [7.97, 2.37, 19.45], [2.66, 2.36, 19.45], [10.62, 4.86, 20.24], [5.31, 4.88, 20.35], [8.02, 7.46, 21.18], [2.68, 7.43, 21.19], [10.63, 1.37, 21.97], [5.32, 1.63, 22.05], [2.46, 4.04, 22.79], [3.91, 4.3, 10.27]]}, "run_times": ["search for forms and paths on the learned potential PET-OMAT (175 atoms): 6,208 s on 16 vCPUs (AMD EPYC).", "r²SCAN relaxations of forms, paths and saddles in the DFT code, 28 runs (97 to 175 atoms): 193 to 4,970 s each on 8 vCPUs (AMD EPYC, Intel Xeon).", "search for forms and paths on the learned potential PET-OMAT, 9 runs (97 to 175 atoms): 3 to 1,840 s each on 8 vCPUs (AMD EPYC, Intel Xeon).", "r²SCAN single point, with a search for lower electronic states, in the DFT code, 8 runs (175 atoms): 702 to 1,015 s each on 16 vCPUs (AMD EPYC, Intel Xeon).", "r²SCAN single point, with a search for lower electronic states, in the DFT code, in which at least one calculation stopped for want of memory, 7 runs (175 atoms): 1,026 to 2,077 s each on 16 vCPUs (AMD EPYC, AMD EPYC 9755, Intel Xeon).", "r²SCAN single point, with a search for lower electronic states, in the DFT code, 3 runs (175 atoms): 1,492 to 1,921 s each on 32 vCPUs (AMD EPYC 9755).", "r²SCAN single point, with a search for lower electronic states, in the DFT code, 4 runs (175 atoms): 62 to 75 s each on one H100.", "PBEsol stresses of the perfect crystal, for its lattice, in the DFT code (3 atoms): 6 s on 16 vCPUs (AMD EPYC).", "PBEsol single point, with a search for lower electronic states, in the DFT code, 2 runs (175 atoms): 290 to 376 s each on 16 vCPUs (Intel Xeon).", "RPBE stresses of the perfect crystal, for its lattice, in the DFT code (3 atoms): 6 s on 16 vCPUs (AMD EPYC).", "RPBE single point, with a search for lower electronic states, in the DFT code, 2 runs (175 atoms): 523 to 672 s each on 16 vCPUs (Intel Xeon).", "r²SCAN single point, with a search for lower electronic states, in the DFT code (174 atoms): 42 s on one H200.", "PBEsol single point, with a search for lower electronic states, in the DFT code (174 atoms): 25 s on one H200.", "RPBE single point, with a search for lower electronic states, in the DFT code (174 atoms): 19 s on one H200.", "r²SCAN single point, with a search for lower electronic states, in the DFT code, 10 runs (96 to 97 atoms): 340 to 845 s each on 8 vCPUs (AMD EPYC, Intel Xeon).", "PBEsol single point, with a search for lower electronic states, in the DFT code, 3 runs (96 to 97 atoms): 149 to 194 s each on 8 vCPUs (AMD EPYC).", "RPBE single point, with a search for lower electronic states, in the DFT code, 3 runs (96 to 97 atoms): 137 to 247 s each on 8 vCPUs (AMD EPYC)."]}